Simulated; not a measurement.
{"formula": "BaSi2As2", "space_group": "P4_2mc", "property": "effective masses", "method": {"name": "r²SCAN+rVV10 without spin–orbit coupling or phonons, as the bare bands' conductivity masses, averaged over each edge's carriers at 300 K", "program": "The DFT code and BoltzTraP2 26.3.1", "known_error": "In our tests against HSE06 with spin–orbit coupling, r²SCAN's mean masses were 8% off for the electrons of 12 semiconductors and 13% off for the holes of nine, which were mostly too light."}, "notes": ["A carrier's mass is the harmonic mean over directions.", "The distance to the next band is the least at one k-point, among the states within 0.1 eV of the edge."], "caution": "The crystal's structure or ground state is in some doubt; see the notes after the results.", "values": {"electron_mass_mₑ": 0.5, "electron_masses_by_direction_mₑ": {"in the ab plane": 0.38, "along c": 1.3}, "electron_density_of_states_mass_mₑ": 1.1, "effective_density_of_conduction_states_at_300_K_per_cm3": 3e+19, "conduction_bottom_at": "R", "distance_to_the_next_conduction_band_eV": 0.3, "hole_mass_mₑ": 0.28, "hole_masses_by_direction_mₑ": {"in the ab plane": 0.29, "along c": 0.26}, "hole_density_of_states_mass_mₑ": 0.26, "effective_density_of_valence_states_at_300_K_per_cm3": 3.4e+18, "valence_top_at": "Γ", "distance_to_the_next_valence_band_eV": 0.88}, "structure": {"cell": {"a": 7.672, "c": 8.476}, "sites": [["Ba", "2a", 0, 0, 0], ["Ba", "2c", 0, 0.5, 0.026], ["Si", "4e", 0.163, 0.5, 0.6036], ["Si", "4e", 0.3374, 0.5, 0.3701], ["As", "8f", 0.2339, 0.2526, 0.755]], "relaxed_in": "r²SCAN+rVV10", "starting_structure": "a guess, made by putting other elements into another crystal's structure, and relaxing or resizing it with learned potentials"}, "ground_state": {"method": "r²SCAN+rVV10", "program": "dft", "energy_above_hull_meV_per_atom": 1, "magnetic_order": "none"}, "notes_on_the_results": {"notes": ["The remaining notes are on the crystal's structure and ground state.", "In r²SCAN+rVV10, a gap as narrow as this crystal's is often half the real one, or less."]}, "run_times": {"this_property": ["r²SCAN+rVV10 single point with band energies, 6 runs (20 atoms, 48 k-points): from 14 s (bands at 20 k-points) to 76 s (bands at 320 k-points) on 16 vCPUs (AMD EPYC), summing to 5.4 min.", "BoltzTraP2, band interpolation and Boltzmann transport (20 atoms, 3 bands, 511 irreducible k-points): 4 s on 4 vCPUs (AMD EPYC).", "Together these used 87 vCPU-minutes."]}}